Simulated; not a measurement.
{"formula": "BaYF6", "space_group": "P-1", "property": "band gap", "method": {"name": "HSE06, without phonons or spin–orbit coupling, but for the values that name the coupling", "program": "dft", "known_error": "In our tests on 150 semiconductors to which it gave 1 to 4 eV, HSE06 missed the measured gap by 0.3 eV on average, and was up to about 1 eV too narrow in ionic ones."}, "notes": ["Coordinates of k are in the reciprocal axes of the conventional cell.", "The remaining notes are on the crystal's structure and ground state.", "DFT overbinds the F₃⁻ ion. In our test of the free ion, F⁻ and F₂ bind by 1.03 eV in CCSD(T), but by 1.76 in r²SCAN and 1.24 in HSE06. So a crystal that holds it can seem more stable than it is, by about that difference for each ion. In our tests on three salts of Br₃⁻ and I₃⁻, which are measured from the solid halogens, r²SCAN and HSE06 differed by under 0.1 eV, against 0.6 to 0.7 for those of F₃⁻."], "caution": "The crystal's structure or ground state is in some doubt; see the notes after the results.", "structure": {"cell": {"a": 7.541, "b": 8.532, "c": 8.686, "alpha": 95.35, "beta": 118.54, "gamma": 95.43}, "sites": [["Ba", "2i", 0.2232, 0.4278, 0.242], ["Ba", "2i", 0.2551, 0.318, 0.7505], ["Y", "2i", 0.2757, 0.9029, 0.2115], ["Y", "2i", 0.3229, 0.7683, 0.7327], ["F", "1a", 0, 0, 0], ["F", "1f", 0.5, 0, 0.5], ["F", "2i", 0.0154, 0.6829, 0.1027], ["F", "2i", 0.0422, 0.1809, 0.3684], ["F", "2i", 0.0729, 0.5749, 0.6803], ["F", "2i", 0.09, 0.0014, 0.3925], ["F", "2i", 0.1584, 0.7989, 0.4337], ["F", "2i", 0.277, 0.8142, 0.9646], ["F", "2i", 0.3551, 0.5595, 0.5726], ["F", "2i", 0.3829, 0.0303, 0.7632], ["F", "2i", 0.3644, 0.1622, 0.2264], ["F", "2i", 0.4358, 0.6996, 0.2934], ["F", "2i", 0.4766, 0.386, 0.0876]], "relaxed_in": "r²SCAN", "starting_structure": "a guess, made by putting other elements into another crystal's structure, and relaxing or resizing it with learned potentials"}, "values": {"band_gap_eV": 2.7, "gap_type": "direct", "valence_top_at": "zone-boundary point k = (−0.5, 0.5, 0.5)", "conduction_bottom_at": "zone-boundary point k = (−0.5, 0.5, 0.5)", "least_direct_gap_eV": 2.7, "band_gap_with_spin_orbit_eV": 2.7}, "ground_state": {"method": "r²SCAN", "program": "dft", "energy_above_hull_meV_per_atom": 81, "band_gap_eV": 1.2, "magnetic_order": "none"}, "notes_on_the_results": {"notes": ["The conduction bands are as low at the zone-boundary point k = (0, 0.5, 0), to within 0.01 eV.", "Spin–orbit coupling doesn't change the gap in r²SCAN on this structure, and so is taken not to change HSE06's.", "The remaining notes are on the crystal's structure and ground state.", "The crystal's relaxation moved far from the starting structure."]}, "run_times": {"this_property": ["HSE06 single point with band energies (32 atoms, 36 k-points, bands at 8 k-points): 45 s on 32 vCPUs (AMD EPYC).", "r²SCAN+SOC single point with band energies (32 atoms, 3×3×3 k-mesh, with a search for the band edges over many further k-points): 34 s on 16 vCPUs (AMD EPYC).", "Together these used 33 vCPU-minutes.", "Of these, the runs added for a study of the band edges with spin–orbit coupling (methods run: r²SCAN+SOC) used 9.1 vCPU-minutes.", "A calculation may also rest on runs that weren't added for it."]}}